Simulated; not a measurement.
{"formula": "RaTl2Po2", "space_group": "R-3m", "property": "band gap", "method": {"name": "HSE06, without phonons or spin–orbit coupling, but for the values that name the coupling", "program": "dft", "known_error": "In our tests on 56 compounds of Tl, Pb or Bi, HSE06 without spin–orbit coupling missed the measured gap by 0.5 eV on average, and was usually too wide."}, "notes": ["HSE06's band edges were sought on its k-mesh, at points where the ground state's bands lie at or near their edges, and where its own levels pointed to a narrower gap. So a place that symmetry doesn't fix is usually taken from those bands, and is only rough.", "The change that spin–orbit coupling makes to the gap is from HSE06 made self-consistent with it.", "The gap with the coupling is the one to compare with measurement.", "In our tests on 16 gaps under 4 eV, HSE06 with the coupling was 0.2 eV narrower than measured on average, and it can be 1 eV narrower in an ionic crystal.", "Coordinates of k are in the reciprocal axes of the conventional cell.", "The remaining notes are on the crystal's structure and ground state.", "Nearly all the compounds of Po and Ra from which the hull is built are copies of like elements' compounds, so a missing competing phase is likelier than usual."], "structure": {"cell": {"a": 5.021, "c": 28.35}, "sites": [["Ra", "3a", 0, 0, 0], ["Tl", "6c", 0, 0, 0.1981], ["Po", "6c", 0, 0, 0.4108]], "relaxed_in": "r²SCAN+rVV10", "starting_structure": "a guess, made by putting other elements into another crystal's structure, with its cell estimated from like compounds, by learned potentials and a fit to DFT's volumes"}, "values": {"band_gap_eV": 1.68, "gap_type": "indirect", "valence_top_at": "Γ", "conduction_bottom_at": "zone-boundary point k = (0.5, 0, 0.5)", "least_direct_gap_eV": 1.99, "least_direct_gap_at": "near k = (0, 0.15, 1.06)", "band_gap_with_spin_orbit_eV": 1.0, "least_direct_gap_with_spin_orbit_eV": 1.11}, "ground_state": {"method": "r²SCAN+rVV10", "program": "dft", "energy_above_hull_meV_per_atom": 12, "band_gap_eV": 1.49, "band_gap_with_spin_orbit_eV": 0.88, "magnetic_order": "none"}, "run_times": {"this_property": ["HSE06 single point with band energies, 2 runs (5 atoms): 25 s (25 k-points, bands at 3 k-points) and 45 s (81 k-points, bands at 5 k-points) on 16 vCPUs (Intel Xeon).", "HSE06+SOC single point with band energies (5 atoms, 25 k-points, bands at 3 k-points): 3.5 min on 32 vCPUs (Intel Xeon).", "Together these used 2.2 vCPU-hours."]}}